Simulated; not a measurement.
{"material": "Fm-3m Mg₂Sn(111) on I4/mmm Ba₄Sb₂O(101)", "family": "junctions of semiconductors and insulators", "design": {"substrate": "Ba4Sb2O", "film": "Mg2Sn", "fit": 1}, "method": "One abrupt interface between two stoichiometric slabs in vacuum, at 0 K, with the film strained to the substrate. Indices are on the axes of each space group's standard setting. Each crystal was relaxed beforehand in r²SCAN+rVV10 in VASP. The learned potential PET-MAD ranked its faces and endings, and with D3 chose the arrangement, and but for magnetic metals and some other magnets set the film's thinning and inner displacements and each slab's far face, which DFT holds as they are. r²SCAN+rVV10 in our DFT code (PAW, 480 eV, dipole correction) relaxed up to 6 Å on each side of the interface, and the same atoms of each slab alone, for up to three pairs of endings. The values are those of the pair with the highest work of separation less the cost of its two cuts, which is the potential's less what the bare slabs gain in DFT. Band edges are those of the unstrained bulk crystals in HSE06, plus any spin–orbit shift from r²SCAN in VASP, lined up by the atoms' potentials in each slab's middle, and followed to the interface along any field there.", "check_against_measurements": {"summary": "The valence offsets were compared with published measurements on 103 pairs, whatever face was measured, and the conduction offsets on 40, many of them derived from measured gaps. They were 0.91 and 0.93 eV off (root mean square). Half of the valence offsets were within 0.38 eV, but 19 missed by over 1 eV, and the worst by 3.9 eV. Sorted afterwards, those with a face that is said to be made neutral by a partly filled plane, or with a warning of a field, did no better than predicting no change, and those with a gap of over 6 eV were about 1.2 eV off. The work and the dipole are unchecked. About a fifth of the library was added after this comparison: most of its magnets, ordered alloys and semimetals, every crystal of over 24 atoms, and those with Pr, Nd or a noble gas.", "properties": {"valence offset": {"bar": "missed, with a mean error in a change of 0.92 eV, against a bar of 0.35 and 1.76 for predicting no change", "least_change_taken_as_resolved": "0.95 eV"}, "conduction offset": {"bar": "missed, with a mean error in a change of 0.70 eV, against a bar of 0.35 and 1.42 for predicting no change", "least_change_taken_as_resolved": "0.95 eV"}}}, "known_limit": "Our DFT code often warns that a k-mesh, which is shifted off Γ, lacks the crystal's symmetry. For 107 bulk crystals with that warning, the HSE06 gaps were within 0.1 eV of VASP's. Its effect on the slabs is untested.", "warnings": ["Nothing tests how far the two crystals would react in time, or whether this interface could be grown. Other faces, endings or oxygen contents can give very different values."], "caution": "Some of these results are doubtful; see the notes after them.", "substrate": {"formula": "Ba4Sb2O", "space_group": "I4/mmm", "lattice_lengths_A": [5.251, 5.251, 18.231], "face": "(101)", "cells_in_the_ending": 1, "outer_planes_before_relaxing": "BaO, Ba at 0.9 Å, Sb at 1.8 Å, Ba at 2.5 Å", "on_the_relaxed_bare_face": "each element's outermost atom lies at a depth of 0.0 Å for Ba, 0.2 Å for O and 1.9 Å for Sb", "hse06_gap_eV": 0.96, "r2scan_rvv10_gap_without_spin_orbit_coupling_eV": 0.91, "spin_orbit_coupling_included": true, "bare_ionisation_energy_eV": 2.07, "bare_electron_affinity_eV": 1.11}, "film": {"formula": "Mg2Sn", "space_group": "Fm-3m", "lattice_lengths_A": [6.737, 6.737, 6.737], "face": "(111)", "cells_in_the_ending": 1, "outer_planes_before_relaxing": "Mg, Sn at 1.0 Å, Mg at 1.9 Å", "on_the_relaxed_bare_face": "each element's outermost atom lies at a depth of 0.0 Å for Mg and 0.7 Å for Sn", "note": "The lattice lengths are the unstrained crystal's, and the bare levels the strained film's.", "hse06_gap_eV": 0.04, "r2scan_rvv10_gap_without_spin_orbit_coupling_eV": 0.2, "spin_orbit_coupling_included": true, "bare_ionisation_energy_eV": 2.96, "bare_electron_affinity_eV": 2.92}, "fit": "8 cells of Mg₂Sn(111) on 3 of Ba₄Sb₂O(101), with [21-3] along [1-3-1], in 149.4 Å² and 249 atoms; the film is strained by −0.4% and −4.5% in the plane and +1.3% along its normal", "values": {"valence_offset_eV": 0.57, "conduction_offset_eV": -0.34, "work_of_separation_J_per_m2": 0.74, "shortest_distance_across_A": 1.93, "interface_dipole_eV": 1.46, "alignment": "straddling (type I), with the lower conduction edge in Mg₂Sn and the higher valence edge in Mg₂Sn"}, "standard_errors": {"work_of_separation_J_per_m2": 0.01, "valence_offset_eV": 0.22, "conduction_offset_eV": 0.22, "interface_dipole_eV": 0.08, "shortest_distance_across_A": 0.45}, "definitions": {"valence_offset_eV": "The film's valence edge less the substrate's.", "conduction_offset_eV": "The film's conduction edge less the substrate's.", "work_of_separation_J_per_m2": "The energy to part the interface into two relaxed slabs, with the film still strained.", "shortest_distance_across_A": "The shortest distance between an atom of the substrate and one of the film.", "interface_dipole_eV": "How far joining raises the film's levels against the substrate's, from where a common vacuum level puts them.", "standard_errors": "Rough allowances for tied endings, a field in a slab, charge in r²SCAN's bands or a semimetal's gap on the k-mesh. They aren't statistical, and leave out the method's own error."}, "search": ["the learned potential PET-MAD, with D3's dispersion, relaxed 32 placings of 2 pairs of endings, and has a work of separation of 0.77 J/m² for this one", "Ba₄Sb₂O ends, before relaxing and in one cell of its face, in BaO, Ba at 0.9 Å, Sb at 1.8 Å, Ba at 2.5 Å", "Mg₂Sn ends, before relaxing and in one cell of its face, in Mg, Sn at 1.0 Å, Mg at 1.9 Å"], "other_endings": ["in the same DFT with Ba₄Sb₂O ending in Ba, Sb at 1.0 Å, Ba at 1.7 Å, Sb at 2.4 Å, which ranks 0.02 J/m² behind: valence offset +1.02 eV, conduction offset +0.10 eV, dipole +1.31 eV and work of separation 0.72 J/m², with a bare ionisation energy of 2.67 eV for Ba₄Sb₂O and Mg–Sb nearest across (its joined cell's furthest atom, of Mg, moved 2.25 Å; less sure, for a field in a slab and a rearranged joined cell)", "another pair of endings ties with the first, in this ranking or in the potential's alone, so its values could have come first"], "bonding": "shortest distance across 1.93 Å (Mg–O, the film's atom first); contacts within 1.17 times their covalent radii and 0.7 Å of both atoms' shortest: Mg–O 1.3 per nm² at 1.93–1.97 Å, Mg–Sb 2.0 per nm² at 2.79–3.00 Å, Sn–Ba 6.0 per nm² at 3.30–3.96 Å, Mg–Ba 2.7 per nm² at 3.56–4.10 Å", "structure": {"cell_A": [[-7.877, -9.486, 0.0], [7.877, -9.486, 0.0], [0.0, 0.0, 60.48]], "symbols": "Ba Sb Ba Sb Ba Ba O Ba Sb Ba Sb Ba Ba O Ba Sb Ba Sb Ba Ba O Ba Sb Ba Sb Ba Ba O Ba Sb Ba Sb Ba Ba O Ba Sb Ba Sb Ba Ba O Ba Sb Ba Sb Ba Ba O Ba Sb Ba Sb Ba Ba O Ba Sb Ba Sb Ba Ba O Ba Sb Ba Sb Ba Ba O Ba Sb Ba Sb Ba Ba O Ba Sb Ba Sb Ba Ba O Ba Sb Ba Sb Ba Ba O Ba Sb Ba Sb Ba Ba O Ba Sb Ba Sb Ba Ba O Mg Sn Mg Mg Sn Mg Mg Sn Mg Mg Sn Mg Mg Sn Mg Mg Sn Mg Mg Sn Mg Mg Sn Mg Mg Sn Mg Mg Sn Mg Mg Sn Mg Mg Sn Mg Mg Sn Mg Mg Sn Mg Mg Sn Mg Mg Sn Mg Mg Sn Mg Mg Sn Mg Mg Sn Mg Mg Sn Mg Mg Sn Mg Mg Sn Mg Mg Sn Mg Mg Sn Mg Mg Sn Mg Mg Sn Mg Mg Sn Mg Mg Sn Mg Mg Sn Mg Mg Sn Mg Mg Sn Mg Mg Sn Mg Mg Sn Mg Mg Sn Mg Mg Sn Mg Mg Sn Mg Mg Sn Mg Mg Sn Mg Mg Sn Mg Mg Sn Mg Mg Sn Mg Mg Sn Mg Mg Sn Mg Mg Sn Mg Mg Sn Mg Mg Sn Mg Mg Sn Mg Mg Sn Mg", "substrate_atoms": 105, "positions_from_the_learned_potential_A": [[-0.0, -8.62, 6.71], [-0.0, -5.53, 7.63], [-2.63, -3.26, 7.74], [-0.01, -0.62, 8.44], [-2.63, -6.84, 9.74], [-0.0, -3.65, 10.46], [-2.63, -3.38, 10.35], [5.25, -10.28, 11.22], [-0.0, -6.81, 12.27], [-2.63, -4.4, 12.96], [0.0, -1.99, 13.66], [-2.63, -8.11, 14.63], [-0.0, -5.13, 15.49], [-2.63, -5.13, 15.49], [5.25, -11.62, 16.35], [-0.0, -8.26, 17.32], [-2.63, -5.85, 18.01], [0.0, -3.44, 18.7], [-0.0, -0.08, 19.67], [0.0, -6.58, 20.53], [-2.63, -6.58, 20.53], [-2.63, -3.59, 21.39], [5.25, -9.72, 22.36], [-2.63, -7.31, 23.06], [0.0, -4.9, 23.75], [-0.0, -1.53, 24.72], [-0.0, -8.03, 25.58], [-2.63, -8.03, 25.58], [-2.69, -4.97, 26.37], [5.19, -11.14, 27.34], [-2.73, -8.73, 28.09], [-0.22, -6.29, 28.68], [0.09, -2.89, 29.09], [-0.27, -9.23, 30.41], [-2.56, -10.42, 30.44], [5.25, -8.62, 6.71], [-2.63, -15.02, 7.63], [2.62, -3.26, 7.74], [-2.63, -10.11, 8.44], [2.62, -6.84, 9.74], [-2.63, -13.14, 10.46], [2.62, -3.38, 10.35], [-5.25, -10.28, 11.22], [5.25, -6.81, 12.27], [2.63, -4.4, 12.96], [-2.63, -11.47, 13.66], [2.63, -8.11, 14.63], [-2.63, -14.61, 15.49], [2.63, -5.13, 15.49], [-5.25, -11.62, 16.35], [5.25, -8.26, 17.32], [2.63, -5.85, 18.01], [-2.63, -12.93, 18.7], [-2.63, -9.57, 19.67], [5.25, -6.58, 20.53], [2.63, -6.58, 20.53], [2.63, -3.59, 21.39], [-5.25, -9.72, 22.36], [2.63, -7.31, 23.06], [-2.63, -14.38, 23.75], [-2.63, -11.02, 24.72], [5.25, -8.03, 25.58], [2.63, -8.03, 25.58], [2.6, -5.09, 26.31], [-5.16, -11.2, 27.23], [2.72, -8.66, 28.24], [5.29, -6.51, 28.97], [-2.62, -12.61, 29.29], [5.66, -10.08, 30.73], [2.4, -9.77, 30.43], [-5.26, -8.62, 6.71], [2.62, -15.02, 7.63], [-0.0, -12.74, 7.74], [2.62, -10.11, 8.44], [-0.0, -16.33, 9.74], [2.62, -13.14, 10.46], [-0.0, -12.87, 10.35], [-0.0, -10.28, 11.22], [-5.25, -6.81, 12.27], [-0.0, -13.88, 12.96], [2.63, -11.47, 13.66], [-0.0, -17.6, 14.63], [2.63, -14.61, 15.49], [0.0, -14.61, 15.49], [0.0, -11.62, 16.35], [-5.25, -8.26, 17.32], [0.0, -15.34, 18.01], [2.63, -12.93, 18.7], [2.63, -9.57, 19.67], [-5.25, -6.58, 20.53], [-0.0, -16.07, 20.53], [0.0, -13.08, 21.39], [-0.0, -9.72, 22.36], [0.0, -16.79, 23.06], [2.63, -14.38, 23.75], [2.63, -11.02, 24.72], [-5.25, -8.03, 25.58], [-0.0, -17.52, 25.58], [0.07, -14.45, 26.36], [0.0, -11.14, 27.37], [0.04, -17.96, 28.16], [-5.12, -6.27, 28.73], [2.34, -12.27, 30.01], [-5.33, -9.74, 30.64], [0.13, -0.62, 29.98], [0.78, -11.03, 53.77], [2.07, -8.66, 53.03], [-0.57, -8.66, 51.93], [2.09, -8.66, 50.06], [-0.57, -8.66, 49.03], [0.73, -11.03, 48.02], [-0.55, -8.66, 46.09], [0.75, -11.03, 45.09], [2.04, -8.66, 44.08], [0.77, -11.03, 42.15], [2.06, -8.66, 41.15], [-0.59, -8.66, 40.14], [2.08, -8.66, 38.21], [-0.57, -8.66, 37.21], [0.64, -11.05, 36.1], [-0.56, -8.7, 34.27], [0.52, -11.1, 33.2], [2.32, -9.01, 32.19], [-3.16, -8.66, 53.77], [-1.87, -6.29, 53.03], [-4.51, -6.29, 51.93], [-1.85, -6.29, 50.06], [-4.5, -6.29, 49.03], [-3.21, -8.66, 48.02], [-4.48, -6.29, 46.09], [-3.19, -8.66, 45.09], [-1.9, -6.29, 44.08], [-3.17, -8.66, 42.15], [-1.88, -6.29, 41.15], [-4.53, -6.29, 40.14], [-1.86, -6.29, 38.21], [-4.5, -6.29, 37.21], [-3.2, -8.61, 36.11], [-4.46, -5.94, 34.35], [-3.16, -8.3, 33.17], [-1.32, -5.82, 31.38], [4.72, -8.66, 53.77], [-1.87, -15.77, 53.03], [3.37, -6.29, 51.93], [-1.85, -15.77, 50.06], [3.37, -6.29, 49.03], [4.66, -8.66, 48.02], [3.39, -6.29, 46.09], [4.69, -8.66, 45.09], [-1.9, -15.77, 44.08], [4.7, -8.66, 42.15], [-1.88, -15.77, 41.15], [3.35, -6.29, 40.14], [-1.86, -15.77, 38.21], [3.37, -6.29, 37.21], [4.62, -8.64, 36.3], [3.42, -6.28, 34.29], [4.62, -8.66, 33.53], [-2.02, -15.82, 31.81], [0.78, -6.29, 53.77], [2.07, -3.92, 53.03], [-0.57, -3.92, 51.93], [2.09, -3.92, 50.06], [-0.57, -3.92, 49.03], [0.73, -6.29, 48.02], [-0.55, -3.92, 46.09], [0.75, -6.29, 45.09], [2.04, -3.92, 44.08], [0.77, -6.29, 42.15], [2.06, -3.92, 41.15], [-0.59, -3.92, 40.14], [2.08, -3.92, 38.21], [-0.57, -3.92, 37.21], [0.74, -6.35, 36.12], [-0.57, -4.24, 34.19], [0.82, -6.52, 33.14], [2.01, -4.06, 32.56], [-3.16, -3.92, 53.77], [6.01, -11.03, 53.03], [3.37, -11.03, 51.93], [6.03, -11.03, 50.06], [3.37, -11.03, 49.03], [-3.21, -3.92, 48.02], [3.39, -11.03, 46.09], [-3.19, -3.92, 45.09], [5.98, -11.03, 44.08], [-3.17, -3.92, 42.15], [6.0, -11.03, 41.15], [3.35, -11.03, 40.14], [6.02, -11.03, 38.21], [3.37, -11.03, 37.21], [-3.19, -3.89, 36.17], [3.07, -11.27, 34.16], [-3.14, -3.86, 32.86], [5.95, -11.08, 34.34], [-3.16, -13.4, 53.77], [-1.87, -11.03, 53.03], [-4.51, -11.03, 51.93], [-1.85, -11.03, 50.06], [-4.5, -11.03, 49.03], [-3.21, -13.4, 48.02], [-4.48, -11.03, 46.09], [-3.19, -13.4, 45.09], [-1.9, -11.03, 44.08], [-3.17, -13.4, 42.15], [-1.88, -11.03, 41.15], [-4.53, -11.03, 40.14], [-1.86, -11.03, 38.21], [-4.5, -11.03, 37.21], [-3.17, -13.44, 36.13], [-4.49, -11.22, 34.34], [-3.16, -13.44, 33.11], [-2.25, -10.88, 32.31], [0.78, -1.54, 53.77], [-5.81, -8.66, 53.03], [-0.57, -18.15, 51.93], [-5.79, -8.66, 50.06], [-0.57, -18.14, 49.03], [0.73, -1.54, 48.02], [-0.55, -18.14, 46.09], [0.75, -1.54, 45.09], [-5.84, -8.66, 44.08], [0.77, -1.54, 42.15], [-5.82, -8.66, 41.15], [-0.59, -18.15, 40.14], [-5.8, -8.66, 38.21], [-0.57, -18.14, 37.21], [0.74, -1.57, 36.17], [-0.69, -17.86, 34.25], [0.67, -1.62, 33.28], [-5.79, -8.61, 33.97], [0.78, -15.77, 53.77], [2.07, -13.4, 53.03], [-0.57, -13.4, 51.93], [2.09, -13.4, 50.06], [-0.57, -13.4, 49.03], [0.73, -15.77, 48.02], [-0.55, -13.4, 46.09], [0.75, -15.77, 45.09], [2.04, -13.4, 44.08], [0.77, -15.77, 42.15], [2.06, -13.4, 41.15], [-0.59, -13.4, 40.14], [2.08, -13.4, 38.21], [-0.57, -13.4, 37.21], [0.73, -15.74, 36.11], [-0.49, -13.49, 34.15], [0.75, -15.78, 33.06], [-4.67, -6.21, 31.46]], "relaxed_positions_A": [[-0.0, -8.62, 6.71], [-0.0, -5.53, 7.63], [-2.63, -3.26, 7.74], [-0.01, -0.62, 8.44], [-2.63, -6.84, 9.74], [-0.0, -3.65, 10.46], [-2.63, -3.38, 10.35], [5.25, -10.28, 11.22], [0.0, -6.81, 12.27], [-2.63, -4.4, 12.96], [0.0, -1.99, 13.66], [-2.63, -8.11, 14.63], [0.0, -5.13, 15.49], [-2.63, -5.13, 15.49], [5.25, -11.62, 16.35], [0.0, -8.26, 17.32], [-2.63, -5.85, 18.01], [0.0, -3.44, 18.7], [0.0, -0.08, 19.67], [0.0, -6.58, 20.53], [-2.63, -6.58, 20.53], [-2.63, -3.59, 21.39], [5.25, -9.72, 22.36], [-2.63, -7.31, 23.06], [0.0, -4.9, 23.75], [0.0, -1.53, 24.72], [0.0, -8.03, 25.58], [-2.63, -8.03, 25.58], [-2.7, -4.99, 26.4], [5.2, -11.14, 27.33], [-2.75, -8.73, 28.11], [-0.23, -6.3, 28.67], [0.09, -2.93, 29.12], [-0.26, -9.23, 30.42], [-2.55, -10.43, 30.43], [5.25, -8.62, 6.71], [-2.63, -15.02, 7.63], [2.62, -3.26, 7.74], [-2.63, -10.11, 8.44], [2.62, -6.84, 9.74], [-2.63, -13.14, 10.46], [2.62, -3.38, 10.35], [-5.25, -10.28, 11.22], [5.25, -6.81, 12.27], [2.63, -4.4, 12.96], [-2.63, -11.47, 13.66], [2.63, -8.11, 14.63], [-2.63, -14.61, 15.49], [2.63, -5.13, 15.49], [-5.25, -11.62, 16.35], [5.25, -8.26, 17.32], [2.63, -5.85, 18.01], [-2.63, -12.93, 18.7], [-2.63, -9.57, 19.67], [5.25, -6.58, 20.53], [2.63, -6.58, 20.53], [2.63, -3.59, 21.39], [-5.25, -9.72, 22.36], [2.63, -7.31, 23.06], [-2.63, -14.38, 23.75], [-2.63, -11.02, 24.72], [5.25, -8.03, 25.58], [2.63, -8.03, 25.58], [2.61, -5.13, 26.34], [-5.18, -11.21, 27.22], [2.73, -8.65, 28.25], [5.31, -6.5, 28.92], [-2.61, -12.61, 29.29], [5.67, -10.12, 30.77], [2.4, -9.77, 30.43], [-5.26, -8.62, 6.71], [2.62, -15.02, 7.63], [-0.0, -12.74, 7.74], [2.62, -10.11, 8.44], [-0.0, -16.33, 9.74], [2.62, -13.14, 10.46], [-0.0, -12.87, 10.35], [-0.0, -10.28, 11.22], [-5.25, -6.81, 12.27], [0.0, -13.88, 12.96], [2.63, -11.47, 13.66], [0.0, -17.6, 14.63], [2.63, -14.61, 15.49], [0.0, -14.61, 15.49], [0.0, -11.62, 16.35], [-5.25, -8.26, 17.32], [0.0, -15.34, 18.01], [2.63, -12.93, 18.7], [2.63, -9.57, 19.67], [-5.25, -6.58, 20.53], [0.0, -16.07, 20.53], [0.0, -13.08, 21.39], [0.0, -9.72, 22.36], [0.0, -16.79, 23.06], [2.63, -14.38, 23.75], [2.63, -11.02, 24.72], [-5.25, -8.03, 25.58], [0.0, -17.52, 25.58], [0.07, -14.49, 26.39], [0.0, -11.14, 27.35], [0.04, -17.99, 28.17], [-5.17, -6.27, 28.7], [2.31, -12.27, 30.04], [-5.33, -9.81, 30.69], [0.14, -0.65, 29.98], [0.8, -11.02, 53.75], [2.08, -8.65, 53.01], [-0.55, -8.65, 51.9], [2.11, -8.65, 50.04], [-0.55, -8.65, 49.01], [0.74, -11.03, 48.0], [-0.53, -8.65, 46.07], [0.76, -11.02, 45.07], [2.06, -8.65, 44.06], [0.78, -11.02, 42.13], [2.08, -8.65, 41.13], [-0.57, -8.65, 40.12], [2.1, -8.65, 38.19], [-0.55, -8.65, 37.19], [0.66, -11.04, 36.1], [-0.55, -8.68, 34.25], [0.53, -11.1, 33.19], [2.33, -8.99, 32.2], [-3.14, -8.65, 53.75], [-1.86, -6.28, 53.01], [-4.49, -6.28, 51.9], [-1.83, -6.28, 50.04], [-4.49, -6.28, 49.01], [-3.2, -8.65, 48.0], [-4.47, -6.28, 46.07], [-3.17, -8.65, 45.07], [-1.88, -6.28, 44.06], [-3.16, -8.65, 42.13], [-1.86, -6.28, 41.13], [-4.51, -6.28, 40.12], [-1.84, -6.28, 38.19], [-4.49, -6.28, 37.19], [-3.17, -8.6, 36.11], [-4.42, -5.91, 34.33], [-3.15, -8.29, 33.15], [-1.36, -5.83, 31.41], [4.74, -8.65, 53.75], [-1.86, -15.77, 53.01], [3.39, -6.28, 51.9], [-1.83, -15.77, 50.04], [3.39, -6.28, 49.01], [4.68, -8.65, 48.0], [3.41, -6.28, 46.07], [4.7, -8.65, 45.07], [-1.88, -15.77, 44.06], [4.72, -8.65, 42.13], [-1.86, -15.77, 41.13], [3.37, -6.28, 40.12], [-1.84, -15.77, 38.19], [3.39, -6.28, 37.19], [4.64, -8.61, 36.31], [3.42, -6.27, 34.28], [4.63, -8.65, 33.53], [-2.01, -15.85, 31.79], [0.8, -6.28, 53.75], [2.08, -3.91, 53.01], [-0.55, -3.91, 51.9], [2.11, -3.91, 50.04], [-0.55, -3.91, 49.01], [0.74, -6.28, 48.0], [-0.53, -3.91, 46.07], [0.76, -6.28, 45.07], [2.06, -3.91, 44.06], [0.78, -6.28, 42.13], [2.08, -3.91, 41.13], [-0.57, -3.91, 40.12], [2.1, -3.91, 38.19], [-0.55, -3.91, 37.19], [0.76, -6.34, 36.11], [-0.6, -4.27, 34.18], [0.84, -6.52, 33.07], [2.01, -4.05, 32.57], [-3.14, -3.91, 53.75], [6.02, -11.03, 53.01], [3.39, -11.03, 51.9], [6.04, -11.03, 50.04], [3.39, -11.02, 49.01], [-3.2, -3.91, 48.0], [3.41, -11.02, 46.07], [-3.17, -3.91, 45.07], [5.99, -11.03, 44.06], [-3.16, -3.91, 42.13], [6.02, -11.02, 41.13], [3.37, -11.03, 40.12], [6.03, -11.02, 38.19], [3.39, -11.02, 37.19], [-3.19, -3.91, 36.21], [3.09, -11.27, 34.13], [-3.13, -3.82, 32.8], [5.96, -11.07, 34.47], [-3.14, -13.4, 53.75], [-1.86, -11.03, 53.01], [-4.49, -11.03, 51.9], [-1.83, -11.03, 50.04], [-4.49, -11.02, 49.01], [-3.2, -13.4, 48.0], [-4.47, -11.02, 46.07], [-3.17, -13.4, 45.07], [-1.88, -11.03, 44.06], [-3.16, -13.4, 42.13], [-1.86, -11.02, 41.13], [-4.51, -11.03, 40.12], [-1.84, -11.02, 38.19], [-4.49, -11.02, 37.19], [-3.17, -13.43, 36.13], [-4.49, -11.22, 34.32], [-3.17, -13.45, 33.07], [-2.23, -10.89, 32.32], [0.8, -1.54, 53.75], [-5.79, -8.65, 53.01], [-0.55, -18.14, 51.9], [-5.77, -8.65, 50.04], [-0.55, -18.14, 49.01], [0.74, -1.54, 48.0], [-0.53, -18.14, 46.07], [0.76, -1.54, 45.07], [-5.82, -8.65, 44.06], [0.78, -1.54, 42.13], [-5.8, -8.65, 41.13], [-0.57, -18.14, 40.12], [-5.78, -8.65, 38.19], [-0.55, -18.14, 37.19], [0.77, -1.58, 36.21], [-0.67, -17.88, 34.21], [0.66, -1.63, 33.32], [-5.77, -8.6, 34.02], [0.8, -15.77, 53.75], [2.08, -13.4, 53.01], [-0.55, -13.4, 51.9], [2.11, -13.4, 50.04], [-0.55, -13.4, 49.01], [0.74, -15.77, 48.0], [-0.53, -13.4, 46.07], [0.76, -15.77, 45.07], [2.06, -13.4, 44.06], [0.78, -15.77, 42.13], [2.08, -13.4, 41.13], [-0.57, -13.4, 40.12], [2.1, -13.4, 38.19], [-0.55, -13.4, 37.19], [0.74, -15.73, 36.09], [-0.5, -13.48, 34.16], [0.77, -15.77, 33.03], [-4.67, -6.23, 31.44]], "largest_force_eV_per_A": 0.06}, "notes_on_the_results": {"warnings": ["The slab of Ba₄Sb₂O carries a field, by which its levels are put 0.13 eV higher at the interface than in its middle. The values are less sure for that.", "r²SCAN all but closes Mg₂Sn's gap, so its edges are less sure.", "The joined cell has rearranged, moving an atom of Mg in Mg₂Sn by 2.7 Å, and another search could end elsewhere."]}, "run_times": ["structure search with the learned potential PET-MAD and D3 (249 atoms): 492 s on 16 vCPUs (AMD EPYC).", "r²SCAN+rVV10 potentials and edges of a bulk crystal in our DFT code, 2 runs (3 to 7 atoms): 4 to 7 s each on 16 vCPUs (AMD EPYC).", "HSE06 band edges of a bulk crystal in our DFT code, 2 runs (3 to 7 atoms): 6 to 7 s each on 16 vCPUs (AMD EPYC).", "r²SCAN+rVV10 relaxation of a slab in our DFT code, 5 runs (105 to 249 atoms): 87 to 1,994 s each on 16 vCPUs (AMD EPYC, Intel Xeon).", "r²SCAN+rVV10 single point of a slab in our DFT code, 5 runs (105 to 249 atoms): 104 to 921 s each on 16 vCPUs (Intel Xeon)."]}